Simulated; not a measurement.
{"property": "nucleation of a metal on a surface: a small cluster, flat against heaped", "metal": "Ir", "atoms": 6, "substrate": "bare TiN(111), ending in Ti", "series": ["Ir clusters on bare TiN(111), ending in Ti, by the number of atoms", "Clusters of 6 atoms on bare TiN(111), ending in Ti, by the metal", "Clusters of 6 Ir atoms, by the substrate"], "slab": "The slab was cut from the bulk crystal, with 7 atomic layers, of which 4 are Ti. The lowest 3 are held at the bulk's places. A held layer of O covers its back. Its cell has 96 atoms. This slab's lowest state is magnetic in r²SCAN+rVV10, and more weakly so in RPBE, which wasn't checked against a measurement.", "method": "Plane-wave PAW DFT, with a dipole correction, a 3×3 k-mesh and 0.15 eV of Gaussian smearing, from which the energies are extrapolated to none. PBEsol (cutoff 510 eV) chose the structures. r²SCAN+rVV10 (570 eV) and RPBE (510 eV) relaxed those again wherever they give a value, with no wider search. All are on r²SCAN+rVV10's lattice. In the DFT code each final energy had a search for lower electronic states with collinear spins, which doesn't try every magnetic order. There is no spin–orbit, zero-point or thermal term, and no vibrations were calculated. The free atom is in each method's lowest state, which needn't be the real atom's.", "search": "The learned potentials PET-MAD-S v1.6.0 and PET-OMat-S v1.0.0 (with D3) and a third one relaxed 506 random, grown and altered starts, and any that split or came within 4.3 Å of its periodic image was dropped. PBEsol at 450 eV on a 2×2 k-mesh shifted off Γ began to relax 17 of their low structures, and went on with 7, of which 3 had the full settings. A potential also chose some of the relaxations' steps, but every structure here ends on DFT's own forces (at most 0.06 eV/Å, or 0.08 in the other relaxed methods).", "definitions": "A cluster is heaped if an atom sits on top of others, or stands over 1.2 Å above one and clearly further from the slab, so an upright one counts. Any other is called flat, and can be tilted, puckered or even three-dimensional. Either may be a saddle. One under which a bond of the slab has parted counts apart, as reacted. Reactions, alloying and defects weren't searched for. But for their difference, the energies are of the lower of flat and heaped, and a positive binding is a gain.", "known_errors": "This method missed our own marks against measurements. In r²SCAN+rVV10, dimers' binding on metals had a median error of 47% (0.09 eV; always guessing the measured median gives 34%), too strong in 6 of 14, with the right sign in 10 of 11 changes over 0.1 eV. Lone atoms' binding, nearly all on metals, had a median error of 26% (0.53 eV; always guessing the measured median gives 15%), too strong in 21 of 26, with the right sign in 48 of 62 changes over 0.1 eV. Whether the flat cluster of six is the lower gave the observed wetting in 50 of 59 pairs, and wrongly said 'wets' in 9 and 'does not wet' in 0, while guessing that metals alone are wetted gets 50. No nitride, silica or passivated face was among these. A search of twice the effort from another seed, on 25 random pairs of this sort, ended over 0.1 eV lower for 8 of 129 structures and as much higher for 1 (by at most 1.2 eV, or 11% of that one's binding against free atoms). It found 6 forms that the first hadn't, and missed 3. With a denser mesh (and a metal one layer thicker) or a wider sheet, the binding per atom of 12 clusters of four against free atoms moved by at most 0.09 eV (2%). Heaped less flat moved by at most 0.11 eV (10% of its mean size), but for one case whose new search missed the lowest heap, by 2.0 eV.", "doubts": ["Some of these results are doubtful; see the notes after them."], "energies_eV": {"heaped less flat, for the whole cluster (positive if flat is lower)": {"PBEsol": 3.83, "r²SCAN+rVV10": 4.03, "RPBE": 3.51}, "binding per atom, against lone adatoms": {"PBEsol": 0.05, "r²SCAN+rVV10": 0.14, "RPBE": -0.09}, "binding of the last atom, against a lone adatom": {"PBEsol": 0.01, "r²SCAN+rVV10": -0.07, "RPBE": -0.62}, "energy per atom over the bulk metal": {"PBEsol": -0.33, "r²SCAN+rVV10": -0.42, "RPBE": -0.61}, "binding per atom, against free atoms": {"PBEsol": 8.71, "r²SCAN+rVV10": 8.0, "RPBE": 7.14}, "binding against two clusters, of 4 and 2 atoms": {"PBEsol": 0.13, "r²SCAN+rVV10": 0.16, "RPBE": -0.46}, "binding against two clusters, of 3 and 3 atoms": {"PBEsol": 0.03, "r²SCAN+rVV10": 0.21, "RPBE": -0.49}}, "agreement_on_the_sign": {"heaped less flat, for the whole cluster (positive if flat is lower)": "all 3 methods agree", "binding per atom, against lone adatoms": "the methods disagree"}, "structures_in_PBEsol": {"surface_cell_ang": [[10.35, 0.0], [-5.17, 8.96]], "flat": {"shape": "planar", "raised_atoms": 0, "distances_between_neighbours_ang": [2.72, 2.72, 2.72, 2.73, 2.73, 2.73, 2.73, 2.73, 2.73], "each_atom's_nearest_in_the_slab_ang": ["Ti 2.50, Ti 2.56, Ti 2.56", "Ti 2.40, Ti 2.40, Ti 2.65", "Ti 2.50, Ti 2.56, Ti 2.56", "Ti 2.50, Ti 2.56, Ti 2.56", "Ti 2.40, Ti 2.40, Ti 2.65", "Ti 2.40, Ti 2.40, Ti 2.65"], "heights_over_the_clean_slab's_highest_atom_but_H_ang": [1.89, 1.85, 1.89, 1.89, 1.85, 1.85], "largest_move_of_a_slab_atom_but_H_ang": 0.1, "bader_charge_e": -5.3, "atoms'_Hirshfeld_moments_muB": [0.0, 0.0, 0.0, 0.0, 0.0, 0.0], "moment_of_the_cell_muB": 0.0, "work_function_eV": 4.71, "binding_within_the_cluster_lifted_off_and_frozen_eV": 22.27, "binding_of_that_frozen_cluster_to_the_slab_eV": 29.98, "distance_to_its_periodic_image_ang": 5.6, "atoms_from_its_middle_ang": ["Ir -0.79 1.36 0.02", "Ir 1.57 2.73 -0.02", "Ir 1.57 0.00 0.02", "Ir -0.79 -1.36 0.02", "Ir -3.15 0.00 -0.02", "Ir 1.57 -2.73 -0.02"], "nearest_slab_atoms_ang": ["Ti 0.02 -2.94 -1.83", "Ti -2.56 -1.46 -1.83", "Ti 2.54 1.49 -1.83", "Ti 0.02 2.94 -1.83", "Ti 2.54 -1.48 -1.83", "Ti -2.56 1.46 -1.83", "Ti 0.00 0.00 -1.92", "Ti 2.56 -4.43 -1.79", "Ti -5.11 0.00 -1.79", "Ti 2.56 4.43 -1.79", "N 0.87 1.51 -3.03", "N -1.74 0.00 -3.03", "N 0.87 -1.51 -3.03"]}, "heaped": {"shape": "three-dimensional", "raised_atoms": 1, "distances_between_neighbours_ang": [2.5, 2.54, 2.58, 2.58, 2.65, 2.66, 2.68, 2.71, 2.83], "each_atom's_nearest_in_the_slab_ang": ["Ti 2.34, Ti 2.57, Ti 2.64", "Ti 2.41, Ti 2.58, Ti 2.58", "Ti 2.31, Ti 2.46", "Ti 3.93", "Ti 2.50, Ti 2.60, Ti 2.76", "Ti 2.34, Ti 2.51, Ti 2.67"], "heights_over_the_clean_slab's_highest_atom_but_H_ang": [1.85, 1.86, 1.84, 3.62, 2.0, 1.87], "largest_move_of_a_slab_atom_but_H_ang": 0.15, "bader_charge_e": -4.64, "atoms'_Hirshfeld_moments_muB": [0.0, 0.0, 0.0, 0.0, 0.0, 0.0], "moment_of_the_cell_muB": 0.0, "work_function_eV": 4.68, "binding_within_the_cluster_lifted_off_and_frozen_eV": 23.36, "binding_of_that_frozen_cluster_to_the_slab_eV": 25.07, "distance_to_its_periodic_image_ang": 5.0, "atoms_from_its_middle_ang": ["Ir 0.26 2.46 -0.32", "Ir 1.67 0.14 -0.32", "Ir 1.01 -3.19 -0.33", "Ir -0.26 0.65 1.45", "Ir -0.59 -1.23 -0.17", "Ir -2.09 1.17 -0.30"], "nearest_slab_atoms_ang": ["Ti 1.03 -4.59 -2.18", "Ti 1.02 1.40 -2.26", "Ti -1.55 -0.10 -2.19", "Ti 1.05 -1.55 -2.17", "Ti -1.54 2.82 -2.12", "Ti 3.52 -0.10 -2.10", "Ti 0.99 4.29 -2.07", "Ti -4.06 1.37 -2.09", "Ti -1.47 -3.04 -2.07", "Ti 3.50 -3.11 -2.08", "N 1.93 -0.12 -3.39", "N 1.91 -3.12 -3.33", "N -0.67 -1.64 -3.34", "N -0.70 1.38 -3.35"]}}, "lone_adatom": {"binding_against_the_free_atom_eV": {"PBEsol": 8.66, "r²SCAN+rVV10": 7.86, "RPBE": 7.23}, "in_PBEsol": {"each_atom's_nearest_in_the_slab_ang": ["Ti 2.41, Ti 2.41, Ti 2.41"], "heights_over_the_clean_slab's_highest_atom_but_H_ang": [1.8], "largest_move_of_a_slab_atom_but_H_ang": 0.09, "bader_charge_e": -1.21, "atoms'_Hirshfeld_moments_muB": [0.0], "moment_of_the_cell_muB": 2.6, "work_function_eV": 4.46}}, "free_atom's_unpaired_electrons": {"PBEsol": 3.0, "r²SCAN+rVV10": 3.0, "RPBE": 3.0}, "bulk_metal_cohesive_energy_eV": {"PBEsol": 8.38, "r²SCAN+rVV10": 7.58, "RPBE": 6.53}, "clean_slab_in_PBEsol": {"work_function_eV": 4.6}, "other_runs": "Those of the lone adatom, the clean slab and the other references are in this pair's record of two atoms, and each smaller cluster's in its own.", "notes_on_the_results": {"doubts": ["Under the lone adatom, the slab's own moment changed by -5 μB in PBEsol.", "Under the flat cluster of 5, the slab's own moment changed by -7 μB in PBEsol.", "With 4, 5 and 6 Ir a learned potential gave a lower structure that came too near its periodic image, such as an endless chain, so a larger cell may hold a lower and longer shape.", "The program questioned the state or energy of the lone adatom in PBEsol (unconfirmed_state) and the lone adatom in r²SCAN+rVV10 (unconfirmed_state).", "The clean slab is magnetic in PBEsol, r²SCAN+rVV10 and RPBE, which may be an artefact, and the energies there include whatever of that magnetism the metal quenches."]}, "run_times": ["relaxations with a learned potential, and not DFT, 5 runs (102 atoms): 1 to 18 s each on one shared H100.", "search for a cluster's structures on the learned potential PET-MAD-S v1.6.0 (102 atoms): 473 s on 8 vCPUs (AMD EPYC).", "search for a cluster's structures on the learned potential PET-OMat-S v1.0.0 (102 atoms): 821 s on 8 vCPUs (AMD EPYC).", "PBEsol points of a first look at a cluster, in the DFT code, 7 runs (102 atoms): 137 to 274 s each on 16 vCPUs (AMD EPYC, Intel Xeon).", "PBEsol points of a first look at a cluster (first steps chosen on PET-OMat-S v1.0.0, corrected to them), in the DFT code, 4 runs (102 atoms): 175 to 315 s each on 16 vCPUs (AMD EPYC, Intel Xeon).", "PBEsol points of a first look at a cluster (first steps chosen on PET-MAD-S v1.6.0, corrected to them), in the DFT code, 6 runs (102 atoms): 164 to 232 s each on 16 vCPUs (AMD EPYC).", "PBEsol points that relax a cluster (first steps chosen on PET-OMat-S v1.0.0, corrected to them), in the DFT code, 2 runs (102 atoms): 198 to 225 s each on 16 vCPUs (AMD EPYC, Intel Xeon).", "PBEsol points that relax a cluster, in the DFT code, 2 runs (102 atoms): 85 to 144 s each on 16 vCPUs (AMD EPYC).", "PBEsol points that relax a cluster (first steps chosen on PET-MAD-S v1.6.0, corrected to them), in the DFT code, 2 runs (102 atoms): 407 to 500 s each on 16 vCPUs (AMD EPYC).", "PBEsol points that relax a cluster, with the search for lower states (first steps chosen on PET-MAD-S v1.6.0, corrected to them), in the DFT code (102 atoms): 225 s on 32 vCPUs (AMD EPYC).", "PBEsol points that relax a cluster, with the search for lower states, in the DFT code, 2 runs (102 atoms): 446 to 489 s each on 32 vCPUs (AMD EPYC, Intel Xeon).", "r²SCAN+rVV10 points that relax a cluster, with the search for lower states (first steps chosen on PET-MAD-S v1.6.0, corrected to them), in the DFT code (102 atoms): 1,097 s on 32 vCPUs (AMD EPYC).", "RPBE points that relax a cluster, with the search for lower states (first steps chosen on PET-MAD-S v1.6.0, corrected to them), in the DFT code (102 atoms): 945 s on 32 vCPUs (Intel Xeon).", "PBEsol single points of a cluster lifted off its slab, with the search for lower states, in the DFT code, 2 runs (6 atoms): 145 to 398 s each on 8 vCPUs (AMD EPYC).", "r²SCAN+rVV10 points that relax a cluster, with the search for lower states, in the DFT code (102 atoms): 1,876 s on 32 vCPUs (AMD EPYC).", "RPBE points that relax a cluster, with the search for lower states, in the DFT code (102 atoms): 536 s on 32 vCPUs (AMD EPYC)."]}